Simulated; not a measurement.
{"series": "Local modes of Hf_Y–H_i in bixbyite Y₂O₃, by charge", "what_changes": "the charge", "about": "These values are gathered from the members' own records, and the series may have further members that aren't given here. A pair of members is compared in the methods that have both. The methods disagree on it if two put it in opposite orders, each by more than any stated margin, and it's otherwise too close to tell if one is within that margin. Signs are counted likewise. A percentage is null where the mean size is within the margin. Agreement between methods doesn't show that they're right.", "quantities": [{"quantity": "the harmonic wavenumber of the highest local vibrational mode of the defect's light atoms and their neighbours, in cm⁻¹", "methods_and_checks": ["Plane-wave PAW DFT in VASP, by finite displacements, in cells of 64 to 224 sites. Each method relaxes the defect itself, on one fixed lattice. A mode counts as local only outside the host's phonon bands, so a defect with none may still vibrate faster than one whose mode lies in a gap between them. Another method's value is for the mode that is highest in r²SCAN, though it may not be that method's own highest. It's r²SCAN's value times their ratio, which may be from a smaller cell or fewer k-points. A small v is a vacancy. For modes of H, r²SCAN passed a check against 43 measured lines, mostly stretches, in Si, Ge, III–V and II–VI compounds and oxides. Taking the anharmonic fundamental where one is given, it was 3.3% off on average and 12% at worst, and its changes between defects in one host were 15% off, with the right sign in all 61 that were over 3%. Ten of those stretches have only a harmonic value, which was 5% too high on average. With the same anharmonic shifts, HSE06 was about 4% off (mostly too high), PBEsol 6% (mostly too low) and RPBE 3%."], "members": [{"member": "-1", "note": "In r²SCAN it lies 90% above the host's phonon bands. The light atom with the largest share is H (98%), which is nearest to Y at 2.28 Å and Y at 2.29 Å.", "r²SCAN": 1174.0, "HSE06": 1169.0, "PBEsol": 1116.0, "RPBE": 1145.0}, {"member": "0", "note": "In r²SCAN it lies 89% above the host's phonon bands. The light atom with the largest share is H (98%), which is nearest to Y at 2.29 Å and Y at 2.29 Å.", "r²SCAN": 1169.0, "HSE06": 1167.0, "PBEsol": 1112.0, "RPBE": 1139.0}], "agreement": {"margin": 10.0, "all methods": {"on_each_member's_sign": {"agree": 2, "disagree": 0}, "on_each_pair's_order": {"agree": 0, "disagree": 0, "too_close_to_tell": 1}}, "HSE06 against r²SCAN": {"on_each_member's_sign": {"agree": 2, "disagree": 0}, "on_each_pair's_order": {"agree": 0, "disagree": 0, "too_close_to_tell": 1}, "mean_difference": -3.5, "mean_absolute_difference_as_percent_of_the_mean_size": 0.3, "mean_absolute_difference_in_changes_between_members_as_percent_of_their_mean_size": null}, "PBEsol against r²SCAN": {"on_each_member's_sign": {"agree": 2, "disagree": 0}, "on_each_pair's_order": {"agree": 0, "disagree": 0, "too_close_to_tell": 1}, "mean_difference": -57.5, "mean_absolute_difference_as_percent_of_the_mean_size": 4.9, "mean_absolute_difference_in_changes_between_members_as_percent_of_their_mean_size": null}, "RPBE against r²SCAN": {"on_each_member's_sign": {"agree": 2, "disagree": 0}, "on_each_pair's_order": {"agree": 0, "disagree": 0, "too_close_to_tell": 1}, "mean_difference": -29.5, "mean_absolute_difference_as_percent_of_the_mean_size": 2.5, "mean_absolute_difference_in_changes_between_members_as_percent_of_their_mean_size": null}}}]}